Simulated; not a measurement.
{"material": "Fm-3m Al(110) on Fd-3m La₂Zr₂O₇(110)", "family": "metals on semiconductors and insulators", "design": {"substrate": "La2Zr2O7", "film": "Al", "fit": 1}, "method": "One abrupt interface between two stoichiometric slabs in vacuum, at 0 K, with the film strained to the substrate. Indices are on the axes of each space group's standard setting. Each crystal was relaxed beforehand in r²SCAN+rVV10 in VASP. The learned potential PET-MAD ranked its faces and endings, and with D3 chose the arrangement, and but for magnetic metals and some other magnets set the film's thinning and inner displacements and each slab's far face, which DFT holds as they are. r²SCAN+rVV10 in our DFT code (PAW, 480 eV, dipole correction) relaxed up to 6 Å on each side of the interface, and the same atoms of each slab alone, for up to three pairs of endings. The values are those of the pair with the highest work of separation less the cost of its two cuts, which is the potential's less what the bare slabs gain in DFT. Band edges are those of the unstrained bulk crystals in HSE06, plus any spin–orbit shift from r²SCAN in VASP, lined up by the atoms' potentials in each slab's middle, and followed to the interface along any field there.", "check_against_measurements": {"summary": "The barriers were compared with published measurements on 249 pairs, whatever face was measured and with a pair's two barriers related by its measured gap, and were 0.45 eV off for electrons and 0.53 for holes (root mean square), with the largest misses on wide gaps. Their differences between two substrates under one metal beat predicting none, though for electrons only narrowly without the gaps of over 5 eV, but those between two metals on one substrate didn't: they were 0.44 eV off against 0.38, though 70% of those measured at 0.2 eV or more had the right sign. The works were compared with those of 62 pairs, mostly from liquid drops on ceramics or glass and then raised by 28% (the median by which the solid metals' calculated surface energies exceed their liquids' measured surface tensions), and were 0.76 J/m² too high on average, most of all on nitrides, SiC and diamond, and their differences were worse than predicting none (1.04 against 0.54 J/m²). The dipole is unchecked. Where two metals' barriers were calculated to differ by 0.65 eV or more, the measured difference was typically a third of that, so a ranking of metals is the calculation's, and may not hold in real contacts. The 25 electron barriers that were calculated at 0.6 eV or less, with 1.5 eV or more for holes, were 0.5 eV too low on average. About a fifth of the library was added after this comparison: most of its magnets, ordered alloys and semimetals, every crystal of over 24 atoms, and those with Pr, Nd or a noble gas. Eleven electron barriers with those metals, seven of them Cr's, were then 0.77 eV off, or 0.43 without Cr on BN, which was 2.2 eV too low. Three more were stopped unfinished.", "properties": {"electron barrier": {"bar": "missed, with an error in a change of substrate of 0.63 eV, against a bar of 0.40 and 1.31 for predicting no change", "least_change_taken_as_resolved": "0.65 eV"}, "hole barrier": {"bar": "missed, with an error in a change of substrate of 0.80 eV, against a bar of 0.40 and 1.71 for predicting no change", "least_change_taken_as_resolved": "0.8 eV"}}, "failed": {"a barrier's change between two metals on one substrate": "an error of 0.44 eV, against a bar of 0.40 and 0.38 for predicting no change", "work of separation": "an error in a change of 1.04 J/m², against a bar of 0.45 and 0.54 for predicting no change"}}, "known_limit": "Against measurements of liquid metals on crystals with a gap, this method's works of separation did worse than predicting no change. They are those of ideal, clean faces, and can be many times the measured ones, above all on diamond, SiC and nitrides. Our DFT code often warns that a k-mesh, which is shifted off Γ, lacks the crystal's symmetry. For 107 bulk crystals with that warning, the HSE06 gaps were within 0.1 eV of VASP's. Its effect on the slabs is untested.", "warnings": ["Nothing tests how far the two crystals would react in time, or whether this interface could be grown. Other faces, endings or oxygen contents can give very different values."], "caution": "Some of these results are doubtful; see the notes after them.", "substrate": {"formula": "La2Zr2O7", "space_group": "Fd-3m", "lattice_lengths_A": [10.784, 10.784, 10.784], "face": "(110)", "cells_in_the_ending": 1, "outer_planes_before_relaxing": "O₂, LaZr at 0.3 Å, O₂ at 0.7 Å, La₂Zr₂O₆ at 2.2 Å (the cut goes through a plane of O₄, and leaves it partly filled, with O₂)", "on_the_relaxed_bare_face": "each element's outermost atom lies at a depth of 0.0 Å for O, 0.2 Å for La and 0.3 Å for Zr", "hse06_gap_eV": 5.55, "r2scan_rvv10_gap_without_spin_orbit_coupling_eV": 4.49, "spin_orbit_coupling_included": true, "bare_ionisation_energy_eV": 6.65, "bare_electron_affinity_eV": 1.1}, "film": {"formula": "Al", "space_group": "Fm-3m", "lattice_lengths_A": [3.978, 3.978, 3.978], "face": "(110)", "cells_in_the_ending": 1, "outer_planes_before_relaxing": "Al, Al at 1.4 Å, Al at 2.8 Å", "note": "The lattice lengths are the unstrained crystal's, and the bare levels the strained film's.", "bare_work_function_eV": 3.95}, "fit": "8 cells of Al(110) on 1 of La₂Zr₂O₇(110), with [001] along [1-10], in 82.2 Å² and 182 atoms; the film is strained by −4.2% and −4.2% in the plane and +4.7% along its normal", "values": {"electron_barrier_eV": 1.07, "hole_barrier_eV": 4.47, "work_of_separation_J_per_m2": 1.02, "shortest_distance_across_A": 1.81, "interface_dipole_eV": 1.78}, "standard_errors": {}, "definitions": {"electron_barrier_eV": "The substrate's conduction edge less the Fermi level.", "hole_barrier_eV": "The Fermi level less the substrate's valence edge.", "work_of_separation_J_per_m2": "The energy to part the interface into two relaxed slabs, with the film still strained.", "shortest_distance_across_A": "The shortest distance between an atom of the substrate and one of the film.", "interface_dipole_eV": "How far joining raises the film's levels against the substrate's, from where a common vacuum level puts them."}, "search": ["the learned potential PET-MAD, with D3's dispersion, relaxed 32 placings, and has a work of separation of 1.06 J/m² for this one", "La₂Zr₂O₇ ends, before relaxing and in one cell of its face, in O₂, LaZr at 0.3 Å, O₂ at 0.7 Å, La₂Zr₂O₆ at 2.2 Å (the cut goes through a plane of O₄, and leaves it partly filled, with O₂)"], "other_endings": [], "bonding": "shortest distance across 1.81 Å (Al–O, the film's atom first); contacts within 1.17 times their covalent radii and 0.7 Å of both atoms' shortest: Al–O 4.9 per nm² at 1.81–1.91 Å, Al–Zr 1.2 per nm² at 3.11 Å, Al–La 1.2 per nm² at 3.25 Å", "structure": {"cell_A": [[7.625, 0.0, 0.0], [0.0, 10.784, 0.0], [0.0, 0.0, 46.08]], "symbols": "O O La Zr O O La La Zr Zr O O O O O O O O O O La La Zr Zr O O O O La La Zr Zr O O O O O O O O O O La La Zr Zr O O O O La La Zr Zr O O O O O O O O O O La La Zr Zr O O O O La La Zr Zr O O O O O O O O O O La La Zr Zr O O O O La La Zr Zr O O O O O O O O La Zr O O Al Al Al Al Al Al Al Al Al Al Al Al Al Al Al Al Al Al Al Al Al Al Al Al Al Al Al Al Al Al Al Al Al Al Al Al Al Al Al Al Al Al Al Al Al Al Al Al Al Al Al Al Al Al Al Al Al Al Al Al Al Al Al Al Al Al Al Al Al Al Al Al", "substrate_atoms": 110, "positions_from_the_learned_potential_A": [[5.93, 8.13, 6.61], [1.7, 8.14, 6.61], [3.81, 9.62, 6.83], [7.62, 9.26, 6.93], [1.49, 0.01, 7.16], [6.13, 0.01, 7.16], [1.93, 6.74, 8.61], [5.7, 6.74, 8.61], [1.81, 1.2, 8.78], [5.82, 1.2, 8.77], [3.81, 8.34, 8.65], [0.0, 5.55, 8.76], [0.0, 2.13, 8.7], [3.81, 0.68, 8.48], [0.0, 8.57, 8.76], [3.81, 5.23, 8.69], [1.6, 10.75, 10.3], [2.25, 2.71, 10.15], [5.37, 2.71, 10.15], [6.03, 10.75, 10.3], [7.62, 4.05, 10.45], [3.81, 9.31, 10.69], [7.62, 9.36, 10.68], [3.81, 4.12, 10.46], [6.03, 8.11, 10.94], [5.38, 5.39, 10.97], [2.24, 5.39, 10.96], [1.6, 8.11, 10.94], [5.72, 1.35, 12.5], [1.91, 1.35, 12.5], [5.72, 6.74, 12.5], [1.91, 6.74, 12.5], [0.0, 2.7, 12.5], [3.81, 0.0, 12.5], [3.81, 7.63, 12.5], [0.0, 5.85, 12.5], [3.81, 3.16, 12.5], [0.0, 10.32, 12.5], [5.39, 5.39, 14.08], [6.05, 8.09, 14.08], [1.58, 8.09, 14.08], [2.23, 5.39, 14.08], [3.81, 9.44, 14.4], [0.0, 4.04, 14.4], [3.81, 4.04, 14.4], [0.0, 9.44, 14.4], [2.23, 2.7, 14.73], [1.58, 0.0, 14.73], [6.05, 0.0, 14.73], [5.39, 2.7, 14.73], [1.91, 6.74, 16.31], [5.72, 6.74, 16.31], [1.91, 1.35, 16.31], [5.72, 1.35, 16.31], [3.81, 8.09, 16.31], [0.0, 5.39, 16.31], [0.0, 2.23, 16.31], [3.81, 0.46, 16.31], [0.0, 8.55, 16.31], [3.81, 4.93, 16.31], [1.58, 0.0, 17.89], [2.23, 2.7, 17.89], [5.39, 2.7, 17.89], [6.05, 0.0, 17.89], [0.0, 4.04, 18.22], [3.81, 9.44, 18.22], [0.0, 9.44, 18.22], [3.81, 4.04, 18.22], [6.05, 8.09, 18.54], [5.39, 5.39, 18.54], [2.23, 5.39, 18.54], [1.58, 8.09, 18.54], [5.72, 1.35, 20.12], [1.91, 1.35, 20.12], [5.72, 6.74, 20.12], [1.91, 6.74, 20.12], [0.0, 2.7, 20.12], [3.81, 0.0, 20.12], [3.81, 7.63, 20.12], [0.0, 5.85, 20.12], [3.81, 3.16, 20.12], [0.0, 10.32, 20.12], [5.39, 5.39, 21.67], [6.04, 8.12, 21.68], [1.58, 8.12, 21.67], [2.24, 5.4, 21.68], [3.81, 9.26, 21.89], [7.62, 4.11, 22.08], [3.81, 4.12, 22.11], [7.62, 9.37, 21.99], [2.23, 2.73, 22.46], [1.6, 10.76, 22.46], [6.02, 10.76, 22.45], [5.39, 2.73, 22.46], [1.96, 6.64, 24.03], [5.67, 6.64, 24.02], [1.82, 1.34, 23.86], [5.8, 1.34, 23.86], [3.81, 8.2, 23.88], [0.0, 5.52, 23.84], [0.0, 2.19, 24.0], [3.81, 0.93, 24.27], [0.0, 8.6, 23.91], [3.82, 5.14, 23.91], [1.5, 0.15, 25.65], [6.13, 0.15, 25.65], [3.81, 9.7, 25.66], [0.0, 9.36, 25.77], [5.83, 8.23, 25.91], [1.8, 8.24, 25.91], [1.91, 0.14, 39.47], [3.82, 1.5, 38.03], [5.72, 0.15, 36.53], [3.81, 1.5, 35.07], [1.91, 0.16, 33.59], [3.81, 1.48, 32.12], [1.95, 0.13, 30.57], [3.82, 1.46, 28.91], [1.68, 0.38, 27.52], [5.72, 0.14, 39.47], [0.0, 1.5, 38.03], [1.91, 0.15, 36.53], [0.0, 1.5, 35.07], [5.72, 0.16, 33.59], [0.0, 1.48, 32.1], [5.68, 0.13, 30.57], [0.0, 1.53, 29.25], [5.95, 0.38, 27.51], [1.91, 2.84, 39.47], [3.82, 4.19, 38.03], [5.72, 2.85, 36.53], [3.81, 4.2, 35.07], [1.91, 2.86, 33.59], [3.81, 4.2, 32.13], [1.95, 2.81, 30.68], [3.81, 4.16, 29.24], [1.85, 2.94, 27.79], [5.72, 2.84, 39.47], [0.0, 4.19, 38.03], [1.91, 2.85, 36.53], [0.0, 4.2, 35.07], [5.72, 2.86, 33.59], [0.0, 4.19, 32.11], [5.68, 2.81, 30.68], [0.0, 4.21, 29.32], [5.78, 2.94, 27.79], [1.91, 5.54, 39.47], [3.82, 6.89, 38.03], [5.72, 5.54, 36.53], [3.81, 6.9, 35.07], [1.91, 5.55, 33.59], [3.82, 6.92, 32.13], [1.93, 5.56, 30.71], [3.81, 6.87, 29.2], [1.9, 5.48, 27.84], [5.72, 5.54, 39.47], [0.0, 6.89, 38.03], [1.91, 5.54, 36.53], [0.0, 6.9, 35.07], [5.72, 5.55, 33.59], [0.0, 6.91, 32.12], [5.7, 5.56, 30.71], [0.0, 6.89, 29.23], [5.73, 5.48, 27.84], [1.91, 8.23, 39.47], [3.82, 9.58, 38.03], [5.72, 8.24, 36.53], [3.81, 9.59, 35.07], [1.91, 8.25, 33.59], [3.81, 9.6, 32.13], [1.92, 8.28, 30.63], [3.81, 9.6, 28.89], [1.88, 8.09, 27.72], [5.72, 8.23, 39.47], [0.0, 9.58, 38.03], [1.91, 8.24, 36.53], [0.0, 9.59, 35.07], [5.72, 8.25, 33.59], [0.0, 9.6, 32.1], [5.71, 8.28, 30.63], [7.62, 9.59, 28.95], [5.74, 8.09, 27.72]], "relaxed_positions_A": [[5.93, 8.13, 6.61], [1.7, 8.14, 6.61], [3.81, 9.62, 6.83], [7.62, 9.26, 6.93], [1.49, 0.01, 7.16], [6.13, 0.01, 7.16], [1.93, 6.74, 8.61], [5.7, 6.74, 8.61], [1.81, 1.2, 8.78], [5.82, 1.2, 8.77], [3.81, 8.34, 8.65], [0.0, 5.55, 8.76], [0.0, 2.13, 8.7], [3.81, 0.68, 8.48], [0.0, 8.57, 8.76], [3.81, 5.23, 8.69], [1.6, 10.75, 10.3], [2.25, 2.71, 10.15], [5.37, 2.71, 10.15], [6.03, 10.75, 10.3], [7.62, 4.05, 10.45], [3.81, 9.31, 10.69], [7.62, 9.36, 10.68], [3.81, 4.12, 10.46], [6.03, 8.11, 10.94], [5.38, 5.39, 10.97], [2.24, 5.39, 10.96], [1.6, 8.11, 10.94], [5.72, 1.35, 12.5], [1.91, 1.35, 12.5], [5.72, 6.74, 12.5], [1.91, 6.74, 12.5], [0.0, 2.7, 12.5], [3.81, 0.0, 12.5], [3.81, 7.63, 12.5], [0.0, 5.85, 12.5], [3.81, 3.16, 12.5], [0.0, 10.32, 12.5], [5.39, 5.39, 14.08], [6.05, 8.09, 14.08], [1.58, 8.09, 14.08], [2.23, 5.39, 14.08], [3.81, 9.44, 14.4], [0.0, 4.04, 14.4], [3.81, 4.04, 14.4], [0.0, 9.44, 14.4], [2.23, 2.7, 14.73], [1.58, 0.0, 14.73], [6.05, 0.0, 14.73], [5.39, 2.7, 14.73], [1.91, 6.74, 16.31], [5.72, 6.74, 16.31], [1.91, 1.35, 16.31], [5.72, 1.35, 16.31], [3.81, 8.09, 16.31], [0.0, 5.39, 16.31], [0.0, 2.23, 16.31], [3.81, 0.46, 16.31], [0.0, 8.55, 16.31], [3.81, 4.93, 16.31], [1.58, 0.0, 17.89], [2.23, 2.7, 17.89], [5.39, 2.7, 17.89], [6.05, 0.0, 17.89], [0.0, 4.04, 18.22], [3.81, 9.44, 18.22], [0.0, 9.44, 18.22], [3.81, 4.04, 18.22], [6.05, 8.09, 18.54], [5.39, 5.39, 18.54], [2.23, 5.39, 18.54], [1.58, 8.09, 18.54], [5.72, 1.35, 20.12], [1.91, 1.35, 20.12], [5.72, 6.74, 20.12], [1.91, 6.74, 20.12], [0.0, 2.7, 20.12], [3.81, 0.0, 20.12], [3.81, 7.63, 20.12], [0.0, 5.85, 20.12], [3.81, 3.16, 20.12], [0.0, 10.32, 20.12], [5.39, 5.38, 21.66], [6.04, 8.1, 21.69], [1.58, 8.1, 21.69], [2.23, 5.38, 21.66], [3.81, 9.32, 21.95], [7.63, 4.07, 22.12], [3.81, 4.12, 22.13], [7.63, 9.36, 22.02], [2.24, 2.71, 22.45], [1.6, 10.77, 22.38], [6.03, 10.77, 22.38], [5.38, 2.71, 22.45], [1.95, 6.65, 23.99], [5.68, 6.65, 23.98], [1.83, 1.3, 23.85], [5.79, 1.3, 23.84], [3.81, 8.16, 23.87], [0.0, 5.52, 23.82], [0.0, 2.14, 23.92], [3.81, 0.66, 24.05], [0.0, 8.66, 23.93], [3.81, 5.15, 23.9], [1.53, 0.15, 25.64], [6.1, 0.15, 25.64], [3.81, 9.64, 25.66], [0.0, 9.36, 25.86], [5.85, 8.17, 25.94], [1.78, 8.17, 25.94], [1.91, 0.11, 39.44], [3.81, 1.46, 37.99], [5.72, 0.12, 36.49], [3.81, 1.47, 35.03], [1.91, 0.13, 33.55], [3.81, 1.46, 32.07], [1.92, 0.13, 30.57], [3.81, 1.47, 28.97], [1.73, 0.33, 27.53], [5.72, 0.11, 39.44], [0.0, 1.46, 37.99], [1.91, 0.12, 36.49], [-0.0, 1.47, 35.03], [5.72, 0.13, 33.55], [0.0, 1.47, 32.07], [5.7, 0.13, 30.57], [0.0, 1.52, 29.19], [5.9, 0.33, 27.53], [1.91, 2.81, 39.44], [3.81, 4.16, 37.99], [5.72, 2.82, 36.49], [3.81, 4.17, 35.03], [1.91, 2.82, 33.55], [3.81, 4.17, 32.09], [1.93, 2.8, 30.66], [3.81, 4.16, 29.22], [1.87, 2.93, 27.76], [5.72, 2.81, 39.44], [0.0, 4.16, 37.99], [1.91, 2.82, 36.49], [-0.0, 4.17, 35.03], [5.72, 2.82, 33.55], [0.0, 4.17, 32.09], [5.69, 2.8, 30.66], [0.0, 4.19, 29.28], [5.76, 2.93, 27.76], [1.91, 5.5, 39.44], [3.81, 6.86, 37.99], [5.72, 5.51, 36.49], [3.81, 6.86, 35.03], [1.91, 5.52, 33.55], [3.81, 6.88, 32.09], [1.92, 5.55, 30.69], [3.81, 6.88, 29.17], [1.9, 5.49, 27.87], [5.72, 5.5, 39.44], [0.0, 6.86, 37.99], [1.91, 5.51, 36.49], [-0.0, 6.86, 35.03], [5.72, 5.52, 33.55], [0.0, 6.88, 32.09], [5.71, 5.55, 30.69], [0.0, 6.89, 29.2], [5.73, 5.49, 27.87], [1.91, 8.2, 39.44], [3.81, 9.55, 37.99], [5.72, 8.21, 36.49], [3.81, 9.56, 35.03], [1.91, 8.22, 33.55], [3.81, 9.57, 32.08], [1.92, 8.27, 30.6], [3.81, 9.62, 28.91], [1.89, 8.13, 27.75], [5.72, 8.2, 39.44], [0.0, 9.55, 37.99], [1.91, 8.21, 36.49], [-0.0, 9.56, 35.03], [5.72, 8.22, 33.55], [0.0, 9.57, 32.06], [5.71, 8.27, 30.6], [7.63, 9.6, 28.96], [5.73, 8.12, 27.75]], "largest_force_eV_per_A": 0.015}, "notes_on_the_results": {"warnings": ["La₂Zr₂O₇'s bare levels, and so the dipole, are those of its partly filled plane, and may be far from a real surface's. So may the line-up, where the crystals hardly bond."]}, "run_times": ["structure search with the learned potential PET-MAD and D3 (182 atoms): 438 s on 16 vCPUs (AMD EPYC).", "r²SCAN+rVV10 potentials and edges of a bulk crystal in our DFT code (22 atoms): 9 s on 16 vCPUs (AMD EPYC).", "HSE06 band edges of a bulk crystal in our DFT code (22 atoms): 13 s on 60 vCPUs (AMD EPYC).", "r²SCAN+rVV10 relaxation of a slab in our DFT code, 3 runs (72 to 182 atoms): 44 to 407 s each on 16 vCPUs (AMD EPYC, Intel Xeon).", "r²SCAN+rVV10 single point of a slab in our DFT code, 3 runs (72 to 182 atoms): 41 to 362 s each on 16 vCPUs (Intel Xeon)."]}